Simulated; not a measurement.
{"formula": "Fr2KTbI6", "space_group": "Fm-3m", "property": "effective masses", "method": {"name": "r²SCAN+rVV10 without spin–orbit coupling or phonons, as the bare bands' conductivity masses, averaged over each edge's carriers at 300 K", "program": "Our DFT code and BoltzTraP2 26.3.1", "known_error": "We have no test with 4f electrons in the core, and in our tests against HSE06 with spin–orbit coupling, r²SCAN's mean masses were 8% off for the electrons of 12 semiconductors and 13% off for the holes of nine, which were mostly too light."}, "notes": ["The distance to the next band is the least at one k-point, among the states within 0.1 eV of the edge.", "Spin–orbit coupling on its heavy atoms can change the masses markedly.", "Real 4f levels, which are left out, can lie within the gap, and then take the place of a band edge.", "Spin–orbit coupling splits a degenerate valence top, and in our tests on nine cubic crystals made the holes' density-of-states mass 1.8 times lighter.", "The remaining notes are on the crystal's structure and ground state.", "Nearly all the compounds of Fr from which the hull is built are copies of like elements' compounds, so a missing competing phase is likelier than usual.", "Tb is calculated as trivalent, with its 4f electrons held in the core, so their moment and levels are left out. Its PAW file is pslibrary's, regenerated with an added f projector that was set by agreement with VASP.", "The gap in r²SCAN+rVV10 is usually too narrow, but the 4f levels that are left out, above all Pr's and Tb's, can really lie inside a wide gap, and make the real one narrower still.", "With spin–orbit coupling a gap in r²SCAN+rVV10 is usually too narrow, so it needn't be nearer the real one than the gap without.", "The ground state's values with spin–orbit coupling are our DFT code's without it, plus the changes that VASP finds in r²SCAN, since our DFT code can't add it with our PAW files that hold 4f electrons in the core."], "caution": "The crystal's structure or ground state is in some doubt; see the notes after the results.", "structure": {"cell": {"a": 12.538}, "sites": [["Fr", "8c", 0.25, 0.25, 0.25], ["K", "4a", 0, 0, 0], ["Tb", "4b", 0.5, 0.5, 0.5], ["I", "24e", 0.2608, 0, 0]], "relaxed_in": "r²SCAN+rVV10", "starting_structure": "a guess, made by putting other elements into another crystal's structure, with its cell estimated from like compounds, by learned potentials and a fit to DFT's volumes"}, "values": {"electron_mass_mₑ": 1.3, "electron_density_of_states_mass_mₑ": 5.3, "effective_density_of_conduction_states_at_300_K_per_cm3": 3.1e+20, "conduction_bottom_at": "Γ", "distance_to_the_next_conduction_band_eV": 0.0, "hole_mass_mₑ": 1.6, "hole_density_of_states_mass_mₑ": 6.2, "effective_density_of_valence_states_at_300_K_per_cm3": 3.9e+20, "valence_top_at": "Γ", "distance_to_the_next_valence_band_eV": 0.0}, "ground_state": {"method": "r²SCAN+rVV10", "program": "our DFT code", "energy_above_hull_meV_per_atom": 32, "magnetic_order_without_4f_moments": "none"}, "notes_on_the_results": {"notes": ["Three bands meet at the conduction bottom, to within 5 meV.", "Three bands meet at the valence top, to within 5 meV.", "The remaining notes are on the crystal's structure and ground state.", "The ground state's band edges weren't searched for again with spin–orbit coupling, so its gap with that may be too wide."]}, "run_times": {"this_property": ["Our DFT code, r²SCAN+rVV10 single point with band energies, 2 runs (10 atoms, 3×3×3 k-mesh): 35 s (bands at 2 k-points) and 43 s (bands at 10 k-points) on 4 vCPUs (Intel Xeon).", "Our DFT code, r²SCAN+rVV10 single point with band energies, 5 runs (10 atoms, 3×3×3 k-mesh): from 10 s (bands at 57 k-points) to 72 s (bands at 320 k-points) on 16 vCPUs, summing to 2.4 min.", "BoltzTraP2, band interpolation and Boltzmann transport (10 atoms, 10 bands, 240 irreducible k-points): 9 s on 4 vCPUs (Intel Xeon).", "Together these used 45 vCPU-minutes."]}}